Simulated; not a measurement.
{"series": "Adsorption of Al(NMe2)3 on α-Al₂O₃(0001)", "what_changes": "how the surface is ended", "about": "These values are gathered from the members' own records, and the series may have further members that aren't given here. A pair of members is compared in the methods that have both. The methods disagree on it if two put it in opposite orders, each by more than any stated margin, and it's otherwise too close to tell if one is within that margin. Signs are counted likewise. A percentage is null where the mean size is within the margin. Agreement between methods doesn't show that they're right.", "quantities": [{"quantity": "adsorption energy, in eV", "methods_and_checks": ["Plane-wave PAW DFT, with one adsorbate in a periodic slab's cell. A learned potential proposed the poses, r²SCAN+rVV10 relaxed the best, and the other functionals took its lowest structure, which they relaxed again on metals and left as it was elsewhere, so another form may be lower in them. Each value is for the lowest structure found in which the adsorbate stays whole, counted from the clean slab and the free adsorbate, and is negative for binding. A member that reacted in every start, or in effect in its lowest structure, is missing. Reactions weren't searched for and no barrier was calculated, so a member with no remark on a lower product may be only metastable too. Members can also differ in their cell, as each one's coverage shows, and unlike surfaces in their slab's thickness and in how fully they're ended."], "members": [{"member": "bare α-Al₂O₃(0001)", "note": "0.7 per nm²; N bonded to the surface's Al at 1.93 Å, with 3 Al–N bonds much stretched; counted from the monomer, though its vapour can be largely dimers; its class is unchecked against measurements; its own record has a doubt", "r²SCAN+rVV10": -6.55, "rev-vdW-DF2": -6.07, "RPBE-D3": -6.06, "HSE06-D3": -6.82, "ωB97M-V": -6.66}, {"member": "fluorinated α-Al₂O₃(0001), with 15.3 bridging F per nm²", "note": "0.7 per nm²; no bond to the surface; counted from the monomer, though its vapour can be largely dimers; its class is unchecked against measurements", "r²SCAN+rVV10": -0.62, "rev-vdW-DF2": -0.52, "RPBE-D3": -0.61, "HSE06-D3": -0.76, "ωB97M-V": -0.69}, {"member": "hydroxylated α-Al₂O₃(0001), with 15.3 bridging OH per nm²", "note": "0.7 per nm²; Al bonded to the surface's O at 1.89 Å, hydrogen-bonded; counted from the monomer, though its vapour can be largely dimers; its class is unchecked against measurements", "r²SCAN+rVV10": -1.91, "rev-vdW-DF2": -1.7, "RPBE-D3": -1.81, "HSE06-D3": -2.01, "ωB97M-V": -1.87}], "agreement": {"margin": 0.05, "all methods": {"on_each_member's_sign": {"agree": 3, "disagree": 0}, "on_each_pair's_order": {"agree": 3, "disagree": 0}}, "rev-vdW-DF2 against r²SCAN+rVV10": {"on_each_member's_sign": {"agree": 3, "disagree": 0}, "on_each_pair's_order": {"agree": 3, "disagree": 0}, "mean_difference": 0.263, "mean_absolute_difference_as_percent_of_the_mean_size": 8.7, "mean_absolute_difference_in_changes_between_members_as_percent_of_their_mean_size": 6.4}, "RPBE-D3 against r²SCAN+rVV10": {"on_each_member's_sign": {"agree": 3, "disagree": 0}, "on_each_pair's_order": {"agree": 3, "disagree": 0}, "mean_difference": 0.2, "mean_absolute_difference_as_percent_of_the_mean_size": 6.6, "mean_absolute_difference_in_changes_between_members_as_percent_of_their_mean_size": 8.1}, "HSE06-D3 against r²SCAN+rVV10": {"on_each_member's_sign": {"agree": 3, "disagree": 0}, "on_each_pair's_order": {"agree": 3, "disagree": 0}, "mean_difference": -0.17, "mean_absolute_difference_as_percent_of_the_mean_size": 5.6, "mean_absolute_difference_in_changes_between_members_as_percent_of_their_mean_size": 2.9}, "ωB97M-V against r²SCAN+rVV10": {"on_each_member's_sign": {"agree": 3, "disagree": 0}, "on_each_pair's_order": {"agree": 3, "disagree": 0}, "mean_difference": -0.0467, "mean_absolute_difference_as_percent_of_the_mean_size": 2.4, "mean_absolute_difference_in_changes_between_members_as_percent_of_their_mean_size": 2.5}}}]}